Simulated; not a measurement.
{"material": "I-42d AgAlSe₂(101) on P-4m2 InGaP₂(100) [zincblende (110)]", "family": "junctions of semiconductors and insulators", "design": {"substrate": "InGaP2", "film": "AgAlSe2", "fit": 1}, "method": "One abrupt interface between two stoichiometric slabs in vacuum, at 0 K, with the film strained to the substrate. Indices are on the axes of each space group's standard setting. Each crystal was relaxed beforehand in r²SCAN+rVV10 in VASP. The learned potential PET-MAD ranked its faces and endings, and with D3 chose the arrangement, and but for magnetic metals and some other magnets set the film's thinning and inner displacements and each slab's far face, which DFT holds as they are. r²SCAN+rVV10 in our DFT code (PAW, 480 eV, dipole correction) relaxed up to 6 Å on each side of the interface, and the same atoms of each slab alone, for up to three pairs of endings. The values are those of the pair with the highest work of separation less the cost of its two cuts, which is the potential's less what the bare slabs gain in DFT. Band edges are those of the unstrained bulk crystals in HSE06, plus any spin–orbit shift from r²SCAN in VASP, lined up by the atoms' potentials in each slab's middle, and followed to the interface along any field there.", "check_against_measurements": {"summary": "The valence offsets were compared with published measurements on 103 pairs, whatever face was measured, and the conduction offsets on 40, many of them derived from measured gaps. They were 0.91 and 0.93 eV off (root mean square). Half of the valence offsets were within 0.38 eV, but 19 missed by over 1 eV, and the worst by 3.9 eV. Sorted afterwards, those with a face that is said to be made neutral by a partly filled plane, or with a warning of a field, did no better than predicting no change, and those with a gap of over 6 eV were about 1.2 eV off. The work and the dipole are unchecked. About a fifth of the library was added after this comparison: most of its magnets, ordered alloys and semimetals, every crystal of over 24 atoms, and those with Pr, Nd or a noble gas.", "properties": {"valence offset": {"bar": "missed, with a mean error in a change of 0.92 eV, against a bar of 0.35 and 1.76 for predicting no change", "least_change_taken_as_resolved": "0.95 eV"}, "conduction offset": {"bar": "missed, with a mean error in a change of 0.70 eV, against a bar of 0.35 and 1.42 for predicting no change", "least_change_taken_as_resolved": "0.95 eV"}}}, "known_limit": "Our DFT code often warns that a k-mesh, which is shifted off Γ, lacks the crystal's symmetry. For 107 bulk crystals with that warning, the HSE06 gaps were within 0.1 eV of VASP's. Its effect on the slabs is untested.", "warnings": ["Under this face, InGaP₂'s ordered cell has planes with unlike shares of In and Ga, where a random alloy's are alike. So its bare levels and the values belong to this ordering and ending, and needn't be the alloy's.", "InGaP₂ is a small ordered cell, which stands for a crystal whose mixed atoms are usually disordered. Its gap and band edges may differ from a random one's by a few tenths of an eV.", "Nothing tests how far the two crystals would react in time, or whether this interface could be grown. Other faces, endings or oxygen contents can give very different values."], "caution": "Some of these results are doubtful; see the notes after them.", "substrate": {"formula": "InGaP2", "space_group": "P-4m2", "lattice_lengths_A": [3.985, 3.985, 5.709], "face": "(100)", "cells_in_the_ending": 1, "outer_planes_before_relaxing": "InP, GaP at 2.0 Å", "on_the_relaxed_bare_face": "each element's outermost atom lies at a depth of 0.0 Å for P, 0.6 Å for In and 2.1 Å for Ga", "hse06_gap_eV": 1.78, "r2scan_rvv10_gap_without_spin_orbit_coupling_eV": 1.39, "spin_orbit_coupling_included": true, "bare_ionisation_energy_eV": 5.42, "bare_electron_affinity_eV": 3.64}, "film": {"formula": "AgAlSe2", "space_group": "I-42d", "lattice_lengths_A": [5.976, 5.976, 10.875], "face": "(101)", "cells_in_the_ending": 1, "outer_planes_before_relaxing": "Ag, Se at 0.7 Å, Ag at 1.3 Å, Se at 2.2 Å", "on_the_relaxed_bare_face": "each element's outermost atom lies at a depth of 0.0 Å for Se, 0.6 Å for Ag and 2.2 Å for Al", "note": "The lattice lengths are the unstrained crystal's, and the bare levels the strained film's.", "hse06_gap_eV": 2.31, "r2scan_rvv10_gap_without_spin_orbit_coupling_eV": 1.78, "spin_orbit_coupling_included": true, "bare_ionisation_energy_eV": 6.09, "bare_electron_affinity_eV": 3.77}, "fit": "2 cells of AgAlSe₂(101) on 3 of InGaP₂(100), with [010] along [001], in 68.2 Å² and 136 atoms; the film is strained by −3.7% and −4.5% in the plane and +4.5% along its normal", "values": {"valence_offset_eV": -0.15, "conduction_offset_eV": 0.38, "work_of_separation_J_per_m2": 0.72, "shortest_distance_across_A": 2.39, "interface_dipole_eV": 0.51, "alignment": "straddling (type I), with the lower conduction edge in InGaP₂ and the higher valence edge in InGaP₂"}, "standard_errors": {}, "definitions": {"valence_offset_eV": "The film's valence edge less the substrate's.", "conduction_offset_eV": "The film's conduction edge less the substrate's.", "work_of_separation_J_per_m2": "The energy to part the interface into two relaxed slabs, with the film still strained.", "shortest_distance_across_A": "The shortest distance between an atom of the substrate and one of the film.", "interface_dipole_eV": "How far joining raises the film's levels against the substrate's, from where a common vacuum level puts them."}, "search": ["the learned potential PET-MAD, with D3's dispersion, relaxed 64 placings of 4 pairs of endings, and has a work of separation of 0.70 J/m² for this one", "InGaP₂ ends, before relaxing and in one cell of its face, in InP, GaP at 2.0 Å", "AgAlSe₂ ends, before relaxing and in one cell of its face, in Ag, Se at 0.7 Å, Ag at 1.3 Å, Se at 2.2 Å", "InGaP₂'s indices are on its ordered cell's axes, and its (100) is the (110) face of its parent zincblende"], "other_endings": ["in the same DFT with AgAlSe₂ ending in Se, Al at 0.5 Å, Se at 1.1 Å, Al at 1.8 Å, which ranks 0.10 J/m² behind: valence offset −0.54 eV, conduction offset −0.01 eV, dipole +0.33 eV and work of separation 0.64 J/m², with a bare ionisation energy of 6.30 eV for AgAlSe₂ and Se–P nearest across (its joined cell's furthest atom, of Se, moved 0.45 Å)", "in the same DFT with InGaP₂ ending in GaP, InP at 2.0 Å and AgAlSe₂ ending in Se, Al at 0.5 Å, Se at 1.1 Å, Al at 1.8 Å, which ranks 0.14 J/m² behind: valence offset −0.50 eV, conduction offset +0.03 eV, dipole +0.03 eV and work of separation 0.59 J/m², with a bare ionisation energy of 5.76 eV for InGaP₂, a bare ionisation energy of 6.30 eV for AgAlSe₂ and Se–P nearest across (its joined cell's furthest atom, of Ag, moved 0.55 Å)"], "bonding": "shortest distance across 2.39 Å (Ag–P, the film's atom first); contacts within 1.17 times their covalent radii and 0.7 Å of both atoms' shortest: Ag–P 5.9 per nm² at 2.39–2.70 Å, Se–In 2.9 per nm² at 2.65–2.70 Å, Ag–In 1.5 per nm² at 3.05 Å", "structure": {"cell_A": [[0.0, 5.709, 0.0], [-11.954, 0.0, 0.0], [0.0, 0.0, 57.6]], "symbols": "Ga P In P Ga P In P Ga P In P Ga P In P Ga P In P Ga P In P Ga P In P Ga P In P Ga P In P Ga P In P Ga P In P Ga P In P Ga P In P Ga P In P Ga P In P Ga P In P Ga P In P Ga P In P Se Al Se Al Se Ag Se Ag Se Al Se Al Se Ag Se Ag Se Al Se Al Se Ag Se Ag Se Al Se Al Se Ag Se Ag Se Al Se Al Se Ag Se Ag Se Al Se Al Se Ag Se Ag Se Al Se Al Se Ag Se Ag Se Al Se Al Se Ag Se Ag", "substrate_atoms": 72, "positions_from_the_learned_potential_A": [[-5.98, 2.5, 7.21], [-7.97, 1.45, 6.52], [-7.97, 0.02, 8.65], [-5.98, 4.18, 8.83], [-5.97, 2.84, 10.8], [-7.97, 1.52, 10.74], [-7.97, 0.0, 12.76], [-5.98, 4.16, 12.76], [-5.98, 2.85, 14.75], [-7.97, 1.55, 14.75], [-7.97, 0.0, 16.74], [-5.98, 4.16, 16.74], [-5.98, 2.85, 18.74], [-7.97, 1.55, 18.74], [-7.97, 0.0, 20.73], [-5.98, 4.16, 20.73], [-5.98, 2.85, 22.72], [-7.97, 1.55, 22.72], [-7.95, 0.02, 24.75], [-5.98, 4.14, 24.75], [-5.98, 2.88, 26.78], [-7.95, 1.56, 26.78], [-7.97, 0.04, 28.8], [-5.98, 4.04, 28.87], [-2.0, 2.5, 7.21], [-3.99, 1.45, 6.52], [-3.98, 0.02, 8.65], [-1.99, 4.18, 8.83], [-1.99, 2.84, 10.8], [-3.98, 1.52, 10.74], [-3.98, 0.0, 12.76], [-1.99, 4.16, 12.76], [-1.99, 2.85, 14.75], [-3.98, 1.55, 14.75], [-3.98, 0.0, 16.74], [-1.99, 4.16, 16.74], [-1.99, 2.85, 18.74], [-3.98, 1.55, 18.74], [-3.98, 0.0, 20.73], [-1.99, 4.16, 20.73], [-1.99, 2.85, 22.72], [-3.98, 1.55, 22.72], [-4.03, 0.03, 24.74], [-2.03, 4.2, 24.64], [-2.03, 2.84, 26.54], [-4.0, 1.52, 26.81], [-3.94, 5.46, 28.67], [-1.95, 3.98, 28.54], [-9.97, 2.5, 7.21], [-0.0, 1.45, 6.52], [-11.95, 0.02, 8.65], [-9.96, 4.18, 8.83], [-9.96, 2.84, 10.8], [-11.95, 1.52, 10.74], [0.0, 0.0, 12.76], [-9.96, 4.16, 12.76], [-9.96, 2.85, 14.75], [0.0, 1.55, 14.75], [0.0, 0.0, 16.74], [-9.96, 4.16, 16.74], [-9.96, 2.85, 18.74], [0.0, 1.55, 18.74], [0.0, 0.0, 20.73], [-9.96, 4.16, 20.73], [-9.96, 2.85, 22.72], [0.0, 1.55, 22.72], [-11.93, 5.67, 24.67], [-9.92, 4.15, 24.7], [-9.93, 2.9, 26.71], [-0.0, 1.64, 26.59], [-0.09, 5.59, 28.3], [-10.0, 4.29, 28.62], [-10.52, 0.11, 51.08], [-8.78, 1.09, 49.97], [-6.72, 0.07, 50.26], [-5.05, 1.48, 49.35], [-9.11, 3.02, 48.72], [-7.12, 4.64, 47.96], [-5.5, 2.65, 47.28], [-9.59, 1.49, 46.67], [-7.65, 0.02, 45.66], [-5.85, 1.48, 45.24], [-10.0, 3.02, 44.54], [-8.17, 4.33, 43.82], [-6.37, 2.87, 43.4], [-10.48, 1.56, 42.41], [-8.62, 5.52, 41.8], [-6.76, 1.55, 41.18], [-10.85, 2.88, 40.19], [-9.05, 4.33, 39.77], [-7.22, 3.02, 39.07], [-5.4, 4.33, 38.35], [-9.58, 0.02, 37.93], [-7.7, 1.56, 36.94], [-5.85, 5.52, 36.33], [-9.98, 4.44, 35.7], [-8.11, 2.82, 34.7], [-6.23, 4.23, 34.35], [-10.53, 0.03, 33.51], [-8.56, 1.21, 32.97], [-6.57, 0.02, 32.59], [-10.99, 3.55, 30.73], [-8.92, 1.75, 30.69], [-7.44, 3.8, 31.1], [-4.54, 2.97, 51.08], [-2.81, 3.95, 49.97], [-0.75, 2.93, 50.26], [-11.03, 4.33, 49.35], [-3.13, 0.16, 48.72], [-1.15, 1.79, 47.96], [-11.48, 5.51, 47.28], [-3.61, 4.35, 46.67], [-1.67, 2.88, 45.66], [-11.83, 4.33, 45.24], [-4.02, 0.16, 44.54], [-2.19, 1.48, 43.82], [-0.4, 0.02, 43.4], [-4.5, 4.42, 42.41], [-2.65, 2.67, 41.8], [-0.78, 4.4, 41.18], [-4.88, 0.02, 40.19], [-3.08, 1.48, 39.77], [-1.25, 0.16, 39.07], [-11.38, 1.48, 38.35], [-3.6, 2.87, 37.93], [-1.73, 4.42, 36.94], [-11.83, 2.67, 36.33], [-4.11, 1.68, 35.67], [-2.14, 0.15, 34.82], [-0.25, 1.48, 34.3], [-4.41, 3.01, 33.41], [-2.66, 4.57, 32.92], [-0.72, 3.15, 32.62], [-4.88, 2.63, 30.7], [-3.24, 0.43, 31.14], [-1.77, 2.36, 30.29]], "relaxed_positions_A": [[-5.98, 2.5, 7.21], [-7.97, 1.45, 6.52], [-7.97, 0.02, 8.65], [-5.98, 4.18, 8.83], [-5.97, 2.84, 10.8], [-7.97, 1.52, 10.74], [-7.97, 0.0, 12.76], [-5.98, 4.16, 12.76], [-5.98, 2.85, 14.75], [-7.97, 1.55, 14.75], [-7.97, 0.0, 16.74], [-5.98, 4.16, 16.74], [-5.98, 2.85, 18.74], [-7.97, 1.55, 18.74], [-7.97, 0.0, 20.73], [-5.98, 4.16, 20.73], [-5.98, 2.85, 22.72], [-7.97, 1.55, 22.72], [-7.95, 0.03, 24.75], [-5.98, 4.14, 24.74], [-5.99, 2.89, 26.78], [-7.95, 1.55, 26.79], [-7.96, 0.03, 28.83], [-5.98, 4.03, 28.88], [-2.0, 2.5, 7.21], [-3.99, 1.45, 6.52], [-3.98, 0.02, 8.65], [-1.99, 4.18, 8.83], [-1.99, 2.84, 10.8], [-3.98, 1.52, 10.74], [-3.98, 0.0, 12.76], [-1.99, 4.16, 12.76], [-1.99, 2.85, 14.75], [-3.98, 1.55, 14.75], [-3.98, 0.0, 16.74], [-1.99, 4.16, 16.74], [-1.99, 2.85, 18.74], [-3.98, 1.55, 18.74], [-3.98, 0.0, 20.73], [-1.99, 4.16, 20.73], [-1.99, 2.85, 22.72], [-3.98, 1.55, 22.72], [-4.04, 0.03, 24.75], [-2.03, 4.21, 24.64], [-2.04, 2.84, 26.54], [-4.01, 1.52, 26.81], [-3.95, 5.48, 28.68], [-1.97, 3.97, 28.53], [-9.97, 2.5, 7.21], [-0.0, 1.45, 6.52], [-11.95, 0.02, 8.65], [-9.96, 4.18, 8.83], [-9.96, 2.84, 10.8], [-11.95, 1.52, 10.74], [0.0, 0.0, 12.76], [-9.96, 4.16, 12.76], [-9.96, 2.85, 14.75], [0.0, 1.55, 14.75], [0.0, 0.0, 16.74], [-9.96, 4.16, 16.74], [-9.96, 2.85, 18.74], [0.0, 1.55, 18.74], [0.0, 0.0, 20.73], [-9.96, 4.16, 20.73], [-9.96, 2.85, 22.72], [0.0, 1.55, 22.72], [-11.92, 5.68, 24.68], [-9.92, 4.15, 24.7], [-9.93, 2.9, 26.73], [-0.01, 1.65, 26.6], [-0.1, 5.57, 28.27], [-10.01, 4.29, 28.63], [-10.5, 0.1, 51.1], [-8.77, 1.08, 49.99], [-6.71, 0.06, 50.27], [-5.04, 1.46, 49.36], [-9.09, 3.0, 48.73], [-7.11, 4.63, 47.97], [-5.48, 2.64, 47.3], [-9.57, 1.48, 46.68], [-7.63, 0.01, 45.68], [-5.83, 1.46, 45.26], [-9.98, 3.0, 44.55], [-8.16, 4.32, 43.83], [-6.36, 2.86, 43.41], [-10.46, 1.55, 42.43], [-8.61, 5.51, 41.81], [-6.75, 1.53, 41.2], [-10.84, 2.86, 40.21], [-9.04, 4.32, 39.79], [-7.21, 3.0, 39.08], [-5.38, 4.32, 38.36], [-9.56, 0.0, 37.94], [-7.69, 1.55, 36.96], [-5.84, 5.51, 36.34], [-10.0, 4.46, 35.69], [-8.11, 2.83, 34.71], [-6.22, 4.22, 34.37], [-10.52, 0.03, 33.49], [-8.55, 1.21, 32.99], [-6.55, 0.03, 32.6], [-10.98, 3.51, 30.74], [-8.9, 1.75, 30.69], [-7.44, 3.81, 31.13], [-4.53, 2.95, 51.1], [-2.79, 3.93, 49.99], [-0.73, 2.91, 50.27], [-11.01, 4.32, 49.36], [-3.11, 0.15, 48.73], [-1.13, 1.77, 47.97], [-11.46, 5.49, 47.3], [-3.6, 4.33, 46.68], [-1.66, 2.86, 45.68], [-11.81, 4.32, 45.26], [-4.0, 0.15, 44.55], [-2.18, 1.46, 43.83], [-0.38, 0.0, 43.41], [-4.48, 4.4, 42.43], [-2.63, 2.65, 41.81], [-0.77, 4.39, 41.2], [-4.86, 0.01, 40.21], [-3.06, 1.46, 39.79], [-1.23, 0.15, 39.08], [-11.36, 1.46, 38.36], [-3.59, 2.86, 37.94], [-1.71, 4.4, 36.96], [-11.81, 2.65, 36.34], [-4.1, 1.69, 35.67], [-2.14, 0.14, 34.84], [-0.24, 1.46, 34.32], [-4.41, 3.01, 33.4], [-2.65, 4.57, 32.93], [-0.71, 3.15, 32.63], [-4.91, 2.62, 30.72], [-3.23, 0.43, 31.14], [-1.79, 2.39, 30.31]], "largest_force_eV_per_A": 0.022}, "notes_on_the_results": {"warnings": ["The joined cell has rearranged, moving an atom of Ag in AgAlSe₂ by 1.3 Å, and another search could end elsewhere."]}, "run_times": ["structure search with the learned potential PET-MAD and D3 (136 atoms): 351 s on 16 vCPUs (AMD EPYC).", "r²SCAN+rVV10 potentials and edges of a bulk crystal in our DFT code, 2 runs (4 to 8 atoms): 5 to 6 s each on 16 vCPUs (AMD EPYC).", "HSE06 band edges of a bulk crystal in our DFT code, 2 runs (4 to 8 atoms): 8 to 9 s each on 16 vCPUs (AMD EPYC).", "r²SCAN+rVV10 relaxation of a slab in our DFT code, 7 runs (64 to 136 atoms): 55 to 251 s each on 16 vCPUs (AMD EPYC, Intel Xeon).", "r²SCAN+rVV10 single point of a slab in our DFT code, 7 runs (64 to 136 atoms): 42 to 296 s each on 16 vCPUs (Intel Xeon)."]}